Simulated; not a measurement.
{"formula": "LaAg", "space_group": "Cmcm", "property": "magnetic ordering temperature, exchange couplings and magnons", "method": {"name": "r²SCAN linear response, with a classical Monte Carlo", "program": "The DFT code and UppASD 6.0.2"}, "notes": ["The spins are turned slightly, with all the electrons free to relax, and the energy is mapped on E = −Σ J e·e over pairs of unit vectors, so a positive J favours parallel spins.", "The response is on a k-mesh of 750 points, with 52 empty bands and a smearing of 0.1 eV.", "The model leaves out anisotropy, which can hold a collinear order against a small gain.", "The Curie–Weiss temperature is much rougher than an ordering temperature, and can have the wrong sign where couplings compete.", "A coupling's neighbours are the number of such pairs that an atom of its first site has, on average."], "caution": "Some of these results are doubtful; see the notes after them.", "structure": {"cell": {"a": 4.071, "b": 11.531, "c": 4.897}, "sites": [["La", "4c", 0, 0.1423, 0.25], ["Ag", "4c", 0, 0.4265, 0.25]], "relaxed_in": "r²SCAN", "starting_structure": "a guess, made by putting other elements into another crystal's structure, and relaxing or resizing it with learned potentials"}, "values": {"curie_temperature_K": null, "mean_field_temperature_K": null, "curie_weiss_temperature_K": 18, "model_keeps_the_order": false, "magnon_bandwidth_meV": null, "mean_spins_with_what_they_induce_μB": {"La": 0.17}, "chief_couplings": [{"pair": "La–La", "distance_Å": 4.04, "neighbours": 4, "J_meV": 1.0}, {"pair": "La–La", "distance_Å": 4.07, "neighbours": 2, "J_meV": 0.66}, {"pair": "La–La", "distance_Å": 4.09, "neighbours": 2, "J_meV": -0.19}, {"pair": "La–La", "distance_Å": 4.9, "neighbours": 2, "J_meV": 0.25}, {"pair": "La–La", "distance_Å": 7.03, "neighbours": 4, "J_meV": -0.07}, {"pair": "La–La", "distance_Å": 8.4, "neighbours": 4, "J_meV": -0.12}, {"pair": "La–La", "distance_Å": 8.61, "neighbours": 2, "J_meV": 0.16}]}, "ground_state": {"method": "r²SCAN", "program": "dft", "energy_above_hull_meV_per_atom": 10, "magnetic_order": "ferromagnetic", "kind_of_order_is_decided_in_this_method": false}, "notes_on_the_results": {"notes": ["No d or f shell in it has a moment of over 0.25 μB, so the model takes the atoms with the largest moments for its spins. Such moments needn't act as rigid spins, so its temperatures may be far off.", "In this calculation it is a metal.", "All of one atom's couplings add up to: La +4.67 meV. The model fades them out between 7 and 14 Å, and each sum is of the faded ones, though the chief couplings are given whole.", "Cooled in UppASD, the model ends in a spiral with a period of about 12 Å, 0.42 meV per spin below this order. That gain is 15.2% of the cooled state's energy. In that state the La–La pairs at 4.09 Å that are parallel in this order have a mean cosine of −1.00, and the La–La pairs at 8.40 Å that are parallel in this order have a mean cosine of −1.00.", "In a classical Monte Carlo (UppASD) the cooled state orders at 11 K, against 21 K in mean field. Since that state isn't the collinear order that was calculated, neither of its temperatures is given as a value. Couplings from small turns may not hold so far from the calculated order, so they suggest only that turning some spins would lower it. Moments this small change their size as they turn, which the model leaves out, so the temperatures may be wrong by a factor of two or more.", "The remaining notes are on the crystal's structure and ground state.", "The crystal lies 10 meV per atom above another structure of this formula, one built by analogy with a form of LaAu, in space group Pnma.", "The magnetic order is undecided, since a rougher run with opposed spins, which are slight within the atomic spheres, ended near or below parallel spins and wasn't followed up. DFT often gives a metal weak moments that the real one lacks, so this one's may not be real."]}, "run_times": {"this_property": ["r²SCAN single point (4 atoms, 144 k-points, spin-polarised, light settings): 14 s on 4 vCPUs (Intel Xeon).", "r²SCAN single point with exchange couplings (4 atoms, 750 k-points, spin-polarised): 6.2 min on 16 vCPUs (AMD EPYC).", "UppASD, classical Heisenberg Monte Carlo temperature scan with the model's ground state (2 spins and 202 couplings per cell, supercells of some thousands of spins): 35 s on 16 vCPUs (Intel Xeon).", "Together these used 1.8 vCPU-hours."]}}